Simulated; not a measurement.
{"formula": "Zr2IrPt", "space_group": "Pmc2_1", "property": "Bader charges", "method": {"name": "r²SCAN, with Bader's analysis of the density", "program": "our DFT code", "known_error": "In our tests on over 100 crystals, our DFT code's and VASP's mean charges of an element differed by 0.01 e in the median, and by about 0.3 e at most, in perchlorates, where our DFT code's match a calculation with all the electrons."}, "notes": ["A Bader charge is not an oxidation state: in a salt it's usually smaller, and in an alloy it also counts how the atoms share the space.", "Our own script averages the atoms' charges, and gives any maximum of the density on a bond between two like atoms of a non-metal or metalloid to those atoms.", "Electrons between the atoms, as in an electride, count as an atom's unless the density has a maximum there.", "The values leave out spin–orbit coupling."], "structure": {"cell": {"a": 4.377, "b": 5.435, "c": 6.314}, "sites": [["Zr", "2a", 0, 0.1151, 0], ["Zr", "2b", 0.5, 0.3956, 0.353], ["Ir", "2a", 0, 0.4193, 0.6315], ["Pt", "2b", 0.5, 0.0884, 0.7197]], "relaxed_in": "r²SCAN", "starting_structure": "a guess, made by putting other elements into another crystal's structure, and relaxing or resizing it with learned potentials"}, "values": {"mean_charges_e": {"Zr": 1.74, "Ir": -1.79, "Pt": -1.7}, "mean_basin_volumes_Å3": {"Zr": 13.3, "Ir": 24.4, "Pt": 24.1}}, "ground_state": {"method": "r²SCAN", "program": "our DFT code", "energy_above_hull_meV_per_atom": 8, "magnetic_order": "none"}, "run_times": {"this_property": ["Our DFT code, r²SCAN single point with Bader charges (8 atoms, 588 k-points): 50 s on 4 vCPUs (AMD EPYC)."]}}